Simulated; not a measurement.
{"film": "amorphous In–Ga–Zn oxide (In:Ga:Zn = 1:1:4)", "defect": "one added F", "method": "Plane-wave PAW DFT in our DFT code, at the one k-point (¼, ¼, ¼) and at the film's own fixed lattice. r²SCAN found the structures, with the middle of a smooth cutoff at 330 eV in the searches and then at 540 eV. HSE06, DD-PBE0 and HISS are single points at those structures, at 510 eV. DD-PBE0 has 1/ε∞ = 0.272 of exact exchange, by the film's calculated ε∞, and HISS is a double range-separated hybrid. An even number of electrons was relaxed without spin, and then tested for a lower magnetic state in r²SCAN, but not in the hybrids. \"HSE06, relaxed\" is no single point, but has each structure converged again in HSE06. At each charge DFT relaxed starting structures about the site. Where a first round of those gave a form of the wanted sort, with an even number of electrons, a learned potential proposed more. The lowest form of that sort was taken, which needn't be the lowest in the cell. Where hops were searched, it then settled, step by step, into any lower minimum that it reaches with its charge kept, either over less than 0.2 eV or, if that minimum is no hop away, by a way no higher than its lowest hop. The film wasn't annealed about it. Only the ion F⁻ was searched, between the film's atoms or in the place of an O that it pushes out. The first starts lay within about 3.5 Å of the chosen O, and were followed wherever they relaxed to. A hop moves the defect by over 1.5 Å, or changes which anions are bonded to each other. It keeps its charge all the way, and in r²SCAN has a barrier back of at least 0.15 eV. Ways on which the charge leaves for a band weren't aimed at, and don't count. A move of under 2.5 Å counts only if the ion both loses a metal and gains one. Changing places with an O was hardly searched. A hop may only cross the void that it's in, and leaving that can take several times as much, so the lowest doesn't show how mobile it is. A hop's barrier is r²SCAN's highest saddle over the start, with no zero-point energy or correction for images. Where it has several, those within 0.1 eV of that one were tested too, and some lower ones, as where its prefactor is large. Its rate adds the waiting time over any of them that lengthens the wait by a quarter or more in some method. An untested one may still be the slowest. A rate is along that one way, and counts no time in any minimum but the start. A hop's end may fall further. A single hop may be undone, so these aren't the activation energies of diffusion. Rates are from harmonic transition-state theory with quantum modes and no thermal expansion, times Skodje and Truhlar's tunnelling factor for a parabolic barrier. A prefactor is one saddle's rate divided by exp(−barrier/kT), so it includes the zero-point energy, which the barrier leaves out. Every method's rate has r²SCAN's prefactor, in which any other mode within 15 cm⁻¹ of zero counts as 15. A hop is a site's lowest of its sort in r²SCAN, even where the defect would sooner ionise. A site has no value where none of that sort was converged, and may have none where its search suggests a lower one, so those that have one needn't be typical. Nor has it one in a method in which the hop is shallow, with a filled level at its start or a counted saddle over the conduction edge or within 0.3 eV of it. Of a site's hops that end with the same sort of bonds among anions, only the lowest counts, and none does where a lower way was left unjoined. Two sites that lead to one form and hop count once. Each quantity is over the sites that have it in all the methods shown, if there are at least four, and a method that lacks over a fifth of its sites isn't shown. Any groups are by the metals about the defect's anion at the start.", "film's_making": "The film is modelled by 6 cubic, periodic and stoichiometric cells of 156 atoms, with no surface and no hydrogen of their own. A learned potential cooled each from a melt, at 10 K/ps from 1,900 to 700 K, at no pressure. 2 more of this film's cells were dropped for beginning to crystallise. r²SCAN relaxed the cells to zero pressure, though a cube keeps a shear stress of about 1 GPa, and aged them: it put a vacancy (neutral, and +2) or a proton at each O, or a hydride beside each metal atom, relaxed, undid that and relaxed again, and kept any form that was over 0.04 eV lower with no O–O or metal–metal bond. A wider search can still find lower ones. A sputtered or ALD film isn't made so, and its structure may differ.", "known_errors": {"hops": "At 14 sites of seven such defects in two compositions, r²SCAN's search was repeated with about twice the starts and paths. Two, of F and Cl in an O's place, found lower starts and hadn't ended. Of the others' 14 lowest barriers, eight stayed within 0.05 eV, and six fell, by 3 to 23%, so a lower hop is often missed. Converged again in cells four times as large, in r²SCAN at the lower cutoff, 13 barriers moved by 0.06 eV (root mean square; 4% of their mean), and one of them by about 20%. Another, which moves 26 atoms, didn't converge there. At the same structures, 94 r²SCAN barriers, none of them O₂'s, differed in VASP by 0.05 eV (root mean square; 4% of their mean), and the oxide ion's by 9%. Against the RPA at the same structures, 131 barriers of F, Cl, N₂ and the oxide ion differed by 8% in r²SCAN, 4% in HSE06, 5% in DD-PBE0 and 14% in HISS (root mean squares, over their mean of 1.3 eV). These defects' prefactors weren't tested, and nor was the harmonic approximation."}, "lab_check": {"hops": "We know of no measured barrier or rate that is surely this defect's, so these values are unchecked."}, "density_g/cm³": 5.7, "sites": "12 in 6 cells, each an O that was chosen at random, apart from its cell's others", "of_which_are_in_a_lower_form_of_their_cell,_to_which_the_defect_led,_and_needn't_be_typical": 2, "sites_at_which_a_hop_was_found,_by_charge": {"−1": 12}, "the barrier of the lowest hop found at charge −1 (F moves to another place), in eV": {"sites": 10, "mean": {"r²SCAN": 0.79, "HSE06": 0.8, "DD-PBE0": 0.8, "HISS": 0.84, "HSE06, relaxed": 0.8}, "standard_deviation": {"r²SCAN": 0.32, "HSE06": 0.33, "DD-PBE0": 0.32, "HISS": 0.32, "HSE06, relaxed": 0.33}, "least": {"r²SCAN": 0.27, "HSE06": 0.24, "DD-PBE0": 0.26, "HISS": 0.37, "HSE06, relaxed": 0.24}, "most": {"r²SCAN": 1.46, "HSE06": 1.51, "DD-PBE0": 1.51, "HISS": 1.58, "HSE06, relaxed": 1.51}}, "log10 of the rate per second of the lowest hop found at charge −1 (F moves to another place), at 100 °C": {"sites": 10, "mean": {"r²SCAN": 2.0, "HSE06": 1.8, "DD-PBE0": 1.7, "HISS": 1.3, "HSE06, relaxed": 1.8}, "standard_deviation": {"r²SCAN": 4.7, "HSE06": 4.7, "DD-PBE0": 4.7, "HISS": 4.5, "HSE06, relaxed": 4.7}}, "log10 of the rate per second of the lowest hop found at charge −1 (F moves to another place), at 250 °C": {"sites": 10, "mean": {"r²SCAN": 5.0, "HSE06": 4.9, "DD-PBE0": 4.8, "HISS": 4.5, "HSE06, relaxed": 4.9}, "standard_deviation": {"r²SCAN": 3.4, "HSE06": 3.4, "DD-PBE0": 3.4, "HISS": 3.3, "HSE06, relaxed": 3.4}}, "log10 of the rate per second of the lowest hop found at charge −1 (F moves to another place), at 400 °C": {"sites": 10, "mean": {"r²SCAN": 6.7, "HSE06": 6.6, "DD-PBE0": 6.6, "HISS": 6.3, "HSE06, relaxed": 6.6}, "standard_deviation": {"r²SCAN": 2.7, "HSE06": 2.7, "DD-PBE0": 2.7, "HISS": 2.6, "HSE06, relaxed": 2.7}}}